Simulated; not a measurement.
{"formula": "BaNiIn4", "space_group": "Cmcm", "property": "orbital make-up of the electronic states", "method": {"name": "r²SCAN, with Löwdin's projections of the states", "program": "our DFT code", "known_error": "In our tests on 61 crystals, our DFT code and VASP agreed within 0.05 eV on a centre and 1 point on a share nine times in ten, but another choice of orbitals often changes a share by 10 to 60% of itself, and typically moves a centre by 0.1 eV, or by 0.3 for an early metal's d and 0.7 for a metal's p."}, "notes": ["Our DFT code projects the states on free atoms' orbitals, made orthogonal by Löwdin's method, and our own script averages over energy, so counts and shares are approximate.", "A shell's centre is the mean energy of the middle 80% of its filled states, over all its element's atoms, and its marks are the means around their 10% and 90% points. Its count includes its share of the bonds, so a formally empty shell has one too.", "Energies are from the Fermi level, and states are counted down to −12 eV, or −17 for Ba 5p, In 5s and In 5p. A shell may have gaps between its marks, so its centre is a mean and needn't be a level. Weight in a distant band can pull a mark far out, and the centre too.", "Densities of states are of both spins, and are converged to about 5%, except beside narrow peaks and in dips. Those at the Fermi level are averaged over about 0.1 eV, so beside a steep edge they take in its tail.", "The rest of the states lies in shells that aren't named, such as most elements' outer s, or in no orbital, as between the atoms. Most metals' empty p shells aren't projected on, so their neighbours' counts and shares take in part of that weight.", "The empty d shell of Ba is projected on for the shares, and not for the counts.", "The d shell of Ba is wide enough to take in part of the neighbours' states, so its weight at the Fermi level can be too high.", "These states are calculated without spin–orbit coupling, which would split Ba 5p and In 5p."], "values": {"filled_shells": {"Ba 5p": {"electrons_per_atom": 5.9, "centre_eV": -13.47, "lower_mark_eV": -13.7, "upper_mark_eV": -12.3}, "Ni 3d": {"electrons_per_atom": 8.9, "centre_eV": -1.62, "lower_mark_eV": -2.5, "upper_mark_eV": -0.9}, "In 5s": {"electrons_per_atom": 1.3, "centre_eV": -5.21, "lower_mark_eV": -8.0, "upper_mark_eV": -2.0}, "In 5p": {"electrons_per_atom": 2.2, "centre_eV": -2.68, "lower_mark_eV": -7.6, "upper_mark_eV": -0.5}}, "states_at_the_fermi_level_per_eV_per_atom": 0.37, "mean_states_per_eV_per_atom_in_ranges_from_the_fermi_level": {"−1.5 to 0 eV": 0.83, "−0.3 to 0 eV": 0.41, "0 to 0.3 eV": 0.37, "0 to 1.5 eV": 0.4}, "shares_at_the_fermi_level_percent": {"In 5p": 50, "Ni 3d": 17, "Ba 5d": 17, "In 5s": 10, "the rest": 5}, "states_at_the_fermi_level_per_eV_per_atom_of_its_element": {"Ba 5d": 0.38, "Ni 3d": 0.39, "In 5s": 0.057, "In 5p": 0.28}}, "structure": {"cell": {"a": 4.587, "b": 17.741, "c": 7.352}, "sites": [["Ba", "4c", 0, 0.3827, 0.25], ["Ni", "4c", 0, 0.7249, 0.25], ["In", "4a", 0, 0, 0], ["In", "4c", 0, 0.581, 0.25], ["In", "8f", 0, 0.1939, 0.0518]], "relaxed_in": "r²SCAN", "starting_structure": "a guess, made by putting other elements into another crystal's structure, and relaxing or resizing it with learned potentials"}, "ground_state": {"method": "r²SCAN", "program": "our DFT code", "energy_above_hull_meV_per_atom": 65, "magnetic_order": "none"}, "notes_on_the_results": {"notes": ["Within 1.5 eV of the Fermi level the density of states, per eV and atom and averaged over about 0.1 eV, is highest (1.79) at the lower end of that range. Within 1.5 eV of the Fermi level it is lowest (0.35) at +0.95 eV."]}, "run_times": {"this_property": ["Our DFT code, r²SCAN single point with density of states, 2 runs (12 atoms, 320 k-points, 2,025-point k-mesh for the density of states): 63 to 66 s each on 16 vCPUs (AMD EPYC).", "Of these, the runs added for the analysis of the shells (methods run: r²SCAN) used 17 vCPU-minutes.", "Of these, the runs added for the analysis of the Fermi level (methods run: r²SCAN) used 18 vCPU-minutes.", "A calculation may also rest on runs that weren't added for it."]}}